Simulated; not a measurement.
{"formula": "FrH5I2O6F4", "space_group": "P2_1/c", "property": "Bader charges", "method": {"name": "r²SCAN, with Bader's analysis of the density", "program": "our DFT code", "known_error": "In our tests on over 100 crystals, our DFT code's and VASP's mean charges of an element differed by 0.01 e in the median, and by about 0.3 e at most, in perchlorates, where our DFT code's match a calculation with all the electrons."}, "notes": ["Sites are numbered by element in the order of the structure's list, and are given only where an element's atoms differ by 0.05 e or more.", "A Bader charge is not an oxidation state: in a salt it's usually smaller, and in an alloy it also counts how the atoms share the space.", "Our own script averages the atoms' charges, and gives any maximum of the density on a bond between two like atoms of a non-metal or metalloid to those atoms.", "The values leave out spin–orbit coupling.", "The remaining notes are on the crystal's structure and ground state.", "Nearly all the compounds of Fr from which the hull is built are copies of like elements' compounds, so a missing competing phase is likelier than usual.", "The gap in r²SCAN is typically 20 to 30% too narrow, by our tests.", "With spin–orbit coupling a gap in r²SCAN is usually too narrow, so it needn't be nearer the real one than the gap without."], "structure": {"cell": {"a": 4.51, "b": 8.022, "c": 14.061, "beta": 91.06}, "sites": [["Fr", "2a", 0, 0, 0], ["H", "2c", 0, 0, 0.5], ["H", "4e", 0.1697, 0.0725, 0.3931], ["H", "4e", 0.1868, 0.5754, 0.1048], ["I", "4e", 0.4854, 0.1841, 0.7069], ["O", "4e", 0.0041, 0.5957, 0.0663], ["O", "4e", 0.0951, 0.2117, 0.7056], ["O", "4e", 0.4856, 0.0292, 0.335], ["F", "4e", 0.4852, 0.0919, 0.8395], ["F", "4e", 0.4929, 0.7471, 0.4298]], "relaxed_in": "r²SCAN", "starting_structure": "a guess, made by putting other elements into another crystal's structure, with its cell estimated from like compounds, by learned potentials and a fit to DFT's volumes"}, "values": {"mean_charges_e": {"Fr": 0.96, "H": 0.66, "I": 2.84, "O": -1.17, "F": -0.72}, "charges_of_unlike_sites_e": {"O1": -1.25, "O2": -1.12, "O3": -1.15}, "mean_basin_volumes_Å3": {"Fr": 39.8, "H": 1.5, "I": 15.5, "O": 17.9, "F": 16.8}}, "ground_state": {"method": "r²SCAN", "program": "our DFT code", "energy_above_hull_meV_per_atom": 0, "magnetic_order": "none"}, "run_times": {"this_property": ["Our DFT code, r²SCAN single point with Bader charges (36 atoms, 72 k-points): 36 s on 16 vCPUs (Intel Xeon)."]}}